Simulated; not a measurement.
{"formula": "TiNbAl", "space_group": "P6_3/mmc", "property": "plasma frequency and Fermi velocity", "method": {"name": "r²SCAN", "program": "The DFT code and BoltzTraP2 26.3.1", "known_error": "In our tests on 28 metals, its plasma frequencies missed the measured ones by 13% in the median and were mostly too high, most of all in the magnets Fe and FeSn, at 1.7 and 2.6 times the measured."}, "notes": ["BoltzTraP2 interpolated the bands from 1040 irreducible k-points. The sums over the Fermi surface are at 300 K, without spin–orbit coupling. The plasma frequency is Drude's, unscreened. All electrons are taken to have one mean free path λ, which isn't calculated. Correlations that make electrons heavier are left out."], "values": {"plasma_frequency_eV": 3.22, "rms_fermi_velocity_1e5_m_per_s": 4.2, "resistivity_times_mean_free_path_1e-16_ohm_m2": 20.7, "lowest_plasma_frequency_eV": 2.9, "highest_plasma_frequency_eV": 3.77, "resistivity_times_mean_free_path_along_best_axis_1e-16_ohm_m2": 14.3, "resistivity_times_mean_free_path_along_worst_axis_1e-16_ohm_m2": 26.5}, "structure": {"cell": {"a": 4.609, "c": 5.442}, "sites": [["Ti", "2c", "1/3", "2/3", 0.25], ["Nb", "2a", 0, 0, 0], ["Al", "2d", "1/3", "2/3", 0.75]], "relaxed_in": "r²SCAN", "starting_structure": "a guess, made by putting other elements into another crystal's structure, and relaxing or resizing it with learned potentials"}, "ground_state": {"method": "r²SCAN", "program": "dft", "energy_above_hull_meV_per_atom": 0, "magnetic_order": "none"}, "notes_on_the_results": {"notes": ["The plasma frequency is 2.90 eV in the ab plane and 3.77 along c, with a root mean square of 3.22. On their own k-mesh, these sums have 0.37 states per eV and atom at the Fermi level.", "The resistivity times λ is 26.5 × 10⁻¹⁶ Ω m² in the ab plane and 14.3 along c, with a harmonic mean of 20.7."]}, "run_times": {"this_property": ["r²SCAN single point with band energies, 5 runs (6 atoms, 567 k-points): from 8 s (bands at 70 k-points) to 16 s (bands at 320 k-points) on 4 vCPUs (AMD EPYC), summing to 59 s.", "r²SCAN single point with band energies, 2 runs (6 atoms, 567 k-points): 7 s (bands at 396 k-points) and 9 s (bands at 1,040 k-points) on 16 vCPUs (AMD EPYC).", "BoltzTraP2, band interpolation and Boltzmann transport, 4 runs (6 atoms): from 3 s (4 bands, 70 irreducible k-points) to 13 s (5 bands, 1,040 irreducible k-points) on 4 vCPUs (AMD EPYC), summing to 25 s.", "Together these used 9.9 vCPU-minutes."]}}